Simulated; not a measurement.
{"formula": "AgAs15", "space_group": "P-1", "property": "band gap", "method": {"name": "HSE06, without phonons or spin–orbit coupling, but for the values that name the coupling", "program": "dft", "known_error": "In our tests on 80 compounds of Cu or Ag, HSE06 missed the measured gap by 0.35 eV on average, and was usually too narrow."}, "notes": ["Coordinates of k are in the reciprocal axes of the conventional cell."], "values": {"band_gap_eV": 0.98, "gap_type": "indirect", "valence_top_at": "Γ", "conduction_bottom_at": "zone-boundary point k = (0.5, −0.5, 0)", "least_direct_gap_eV": 1.33, "least_direct_gap_at": "Γ", "band_gap_with_spin_orbit_eV": 0.97}, "structure": {"cell": {"a": 7.294, "b": 9.621, "c": 11.849, "alpha": 100.77, "beta": 100.16, "gamma": 103.02}, "sites": [["Ag", "2i", 0.1924, 0.2875, 0.0147], ["As", "2i", 0.0286, 0.8417, 0.8521], ["As", "2i", 0.0717, 0.4476, 0.7337], ["As", "2i", 0.1133, 0.6505, 0.1314], ["As", "2i", 0.1239, 0.235, 0.359], ["As", "2i", 0.1713, 0.8244, 0.5684], ["As", "2i", 0.1852, 0.0826, 0.6442], ["As", "2i", 0.1758, 0.5001, 0.4099], ["As", "2i", 0.255, 0.6874, 0.8602], ["As", "2i", 0.2657, 0.0859, 0.8553], ["As", "2i", 0.2637, 0.8866, 0.2731], ["As", "2i", 0.388, 0.5484, 0.1298], ["As", "2i", 0.4248, 0.7699, 0.7145], ["As", "2i", 0.4348, 0.997, 0.1397], ["As", "2i", 0.4741, 0.5656, 0.3386], ["As", "2i", 0.4869, 0.1705, 0.5864]], "relaxed_in": "r²SCAN+rVV10", "starting_structure": "a guess, made by putting other elements into another crystal's structure, and relaxing or resizing it with learned potentials"}, "ground_state": {"method": "r²SCAN+rVV10", "program": "dft", "energy_above_hull_meV_per_atom": 24, "band_gap_eV": 0.66, "magnetic_order": "none"}, "notes_on_the_results": {"notes": ["The gap with spin–orbit coupling is HSE06's, less the 0.01 eV that the coupling takes from the gap in r²SCAN on this structure."]}, "run_times": {"this_property": ["HSE06 single point with band energies (32 atoms, 12 k-points, bands at 10 k-points): 2.2 min on 32 vCPUs (Intel Xeon).", "r²SCAN single point, 2 runs (32 atoms): 20 s (60 k-points) and 26 s (18 k-points) on 16 vCPUs.", "r²SCAN single point with band energies, 2 runs (32 atoms, 40 k-points): 51 s (bands at 113 k-points) and 51 s (bands at 30 k-points) on 16 vCPUs.", "r²SCAN+SOC single point with band energies (32 atoms, 24 k-points, with a search for the band edges over many further k-points): 2.6 min on 16 vCPUs (Intel Xeon).", "Together these used 2.5 vCPU-hours.", "Of these, the runs added for a study of the band edges with spin–orbit coupling (methods run: r²SCAN, r²SCAN+SOC) used 81 vCPU-minutes.", "A calculation may also rest on runs that weren't added for it."]}}